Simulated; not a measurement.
{"formula": "EuZnPH", "space_group": "P6_3mc", "property": "Bader charges", "method": {"name": "r²SCAN, with Bader's analysis of the density", "program": "our DFT code", "known_error": "In our tests on over 100 crystals, our DFT code's and VASP's mean charges of an element differed by 0.01 e in the median, and by about 0.3 e at most, in perchlorates, where our DFT code's match a calculation with all the electrons."}, "notes": ["A Bader charge is not an oxidation state: in a salt it's usually smaller, and in an alloy it also counts how the atoms share the space.", "Our own script averages the atoms' charges, and gives any maximum of the density on a bond between two like atoms of a non-metal or metalloid to those atoms.", "Electrons between the atoms, as in an electride, count as an atom's unless the density has a maximum there.", "The remaining notes are on the crystal's structure and ground state.", "r²SCAN can make the volume of a compound of divalent Eu 5% too small.", "r²SCAN can choose the wrong magnetic order in a metal."], "caution": "The crystal's structure or ground state is in some doubt; see the notes after the results.", "values": {"mean_charges_e": {"Eu": 1.41, "Zn": 0.55, "P": -1.37, "H": -0.59}, "mean_basin_volumes_Å3": {"Eu": 19.8, "Zn": 14.8, "P": 26.7, "H": 8.6}}, "structure": {"cell": {"a": 4.064, "c": 9.766}, "sites": [["Eu", "2b", "1/3", "2/3", 0], ["Zn", "2a", 0, 0, 0.2481], ["P", "2b", "1/3", "2/3", 0.3107], ["H", "2a", 0, 0, 0.0739]], "relaxed_in": "r²SCAN", "starting_structure": "a guess, made by putting other elements into another crystal's structure, and relaxing or resizing it with learned potentials"}, "ground_state": {"method": "r²SCAN", "program": "our DFT code", "energy_above_hull_meV_per_atom": 0, "magnetic_order": "ferromagnetic"}, "notes_on_the_results": {"notes": ["The remaining notes are on the crystal's structure and ground state.", "r²SCAN puts europium's filled 4f states too high, which often closes a gap, and then makes its magnetic order unreliable. In that functional the crystal's electrons nearly fill whole bands, so the real one may well be a semiconductor."]}, "run_times": {"this_property": ["Our DFT code, r²SCAN single point with Bader charges (8 atoms, 864 k-points, spin-polarised): 2.8 min on 4 vCPUs (Intel Xeon)."]}}